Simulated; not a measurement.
{"formula": "SrBr2·2H2O", "space_group": "C2/c", "property": "effective masses", "method": {"name": "r²SCAN without spin–orbit coupling or phonons, as the bare bands' conductivity masses, averaged over each edge's carriers at 300 K", "program": "The DFT code and BoltzTraP2 26.3.1", "known_error": "We have no test on bands as narrow as its holes', whose masses depend strongly on the functional, and whose real carriers often hop as small polarons, while in our tests the electrons' masses of 12 semiconductors were 8% off HSE06's."}, "notes": ["A carrier's mass is the harmonic mean over directions.", "The distance to the next band is the least at one k-point, among the states within 0.1 eV of the edge.", "Coordinates of k are in the reciprocal axes of the conventional cell.", "The remaining notes are on the crystal's structure and ground state.", "The gap in r²SCAN is typically 20 to 30% too narrow, by our tests."], "structure": {"cell": {"a": 9.749, "b": 6.985, "c": 8.125, "beta": 102.15}, "sites": [["Sr", "4e", 0, 0.1045, 0.25], ["O", "8f", 0.0135, 0.2122, 0.9437], ["H", "8f", 0.0702, 0.285, 0.6067], ["H", "8f", 0.0904, 0.2997, 0.9352], ["Br", "8f", 0.2051, 0.4636, 0.3171]], "relaxed_in": "r²SCAN", "starting_structure": "a guess, made by putting other elements into another crystal's structure, and relaxing or resizing it with learned potentials"}, "values": {"electron_mass_mₑ": 0.36, "electron_masses_by_direction_mₑ": {"at 6° from c": 0.34, "along b": 0.35, "at 6° from the normal to the bc plane": 0.39}, "electron_density_of_states_mass_mₑ": 0.35, "effective_density_of_conduction_states_at_300_K_per_cm3": 5.2e+18, "conduction_bottom_at": "Γ", "distance_to_the_next_conduction_band_eV": 1.56, "hole_mass_mₑ": 3.6, "hole_masses_by_direction_mₑ": {"at 2° from c": 1.9, "along b": 3.8, "at 2° from the normal to the bc plane": 30}, "hole_density_of_states_mass_mₑ": 9.1, "effective_density_of_valence_states_at_300_K_per_cm3": 6.8e+20, "valence_top_at": "near k = (0.56, 0, 0)", "distance_to_the_next_valence_band_eV": 0.0}, "ground_state": {"method": "r²SCAN", "program": "dft", "energy_above_hull_meV_per_atom": 0, "magnetic_order": "none"}, "run_times": {"this_property": ["r²SCAN single point with band energies, 6 runs (18 atoms, 36 k-points): from 7 s (bands at 289 k-points) to 21 s (bands at 320 k-points) on 16 vCPUs, summing to 69 s.", "r²SCAN single point with band energies (18 atoms, 36 k-points, bands at 1 k-point): 11 s on 4 vCPUs (Intel Xeon).", "BoltzTraP2, band interpolation and Boltzmann transport (18 atoms, 7 bands, 669 irreducible k-points): 27 s on 4 vCPUs (AMD EPYC).", "Together these used 21 vCPU-minutes."]}}